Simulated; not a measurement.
{"material": "amorphous Mg₅₆Si₃₃Al₆Ti₅ oxide", "family": "silicate, aluminate and oxynitride glasses", "design": {"Al": 6, "Mg": 56, "Sr": 0, "La": 0, "Y": 0, "Sc": 0, "Ta": 0, "Ti": 5, "nitrogen": 0}, "nominal_atomic_percent": {"Mg": 23.24, "Si": 13.69, "Al": 2.49, "Ti": 2.08, "O": 58.51}, "method": "One small cell of this glass, which a learned potential quenched from the melt. r²SCAN in the DFT code relaxed the atoms without spin, in a cell whose volume the potential had set, and HSE06 was run on the result. A gap lies between a cell's highest filled and lowest empty levels at Γ, so tail and defect states count. The formation energy is from the elements' crystals and O₂ and N₂ molecules, with no correction. The quench is many orders of magnitude faster than any real melt's, and the glass has no hydrogen or pores, so a deposited film may be denser or lighter. This composition may crystallise or unmix when it is really melted.", "check_against_measurements": "None of these values has been checked against measurements.", "atoms_in_the_cell": {"Al": 2, "Mg": 19, "O": 46, "Si": 11, "Ti": 1}, "shows_crystalline_order": false, "formation_energy_ev_per_atom": -2.942, "r2scan_gap_ev": 4.183, "hse06_gap_ev": 5.517, "relaxation": {"converged": true, "steps": 7, "energy_change_ev": -0.058, "largest_force_left_ev_per_angstrom": 0.013}, "structure_from_the_learned_potential": {"cubic_cell_side_angstrom": 9.878, "positions_angstrom": {"Al": [[2.935, 6.809, 1.892], [7.023, 3.683, 3.876]], "Mg": [[5.437, 3.48, 1.603], [4.088, 6.154, 4.361], [1.155, 6.373, 9.039], [0.413, 3.088, 4.843], [8.482, 5.098, 6.508], [2.086, 4.963, 6.427], [6.871, 0.476, 6.621], [9.446, 0.423, 9.003], [6.851, 0.527, 2.935], [3.42, 2.489, 5.206], [5.171, 8.697, 9.71], [6.264, 7.52, 6.901], [0.688, 6.612, 4.278], [1.941, 0.873, 3.489], [4.309, 5.755, 8.962], [8.81, 3.295, 9.388], [9.026, 7.863, 1.49], [3.358, 1.675, 0.584], [4.72, 2.451, 8.135]], "O": [[5.56, 9.016, 5.897], [9.583, 6.242, 2.635], [7.641, 0.534, 4.821], [8.264, 4.505, 1.001], [2.0, 8.248, 2.256], [5.043, 4.319, 7.713], [2.086, 2.935, 3.765], [4.61, 7.01, 2.51], [4.749, 1.516, 6.445], [0.827, 4.003, 1.73], [3.11, 9.141, 6.794], [5.373, 2.211, 0.107], [5.491, 6.229, 5.787], [0.863, 7.758, 7.266], [6.086, 0.267, 8.494], [3.363, 9.394, 0.174], [2.432, 7.073, 5.157], [9.091, 6.771, 9.569], [0.299, 1.087, 4.463], [1.874, 0.933, 1.611], [0.562, 8.984, 0.179], [2.546, 5.477, 3.038], [0.305, 5.056, 5.497], [1.225, 4.534, 8.28], [3.524, 0.545, 4.514], [8.764, 3.81, 3.524], [3.494, 3.374, 1.63], [7.855, 4.648, 8.306], [8.171, 7.026, 6.717], [6.295, 2.39, 3.0], [1.833, 2.888, 6.403], [4.033, 4.312, 5.299], [6.147, 5.059, 3.151], [6.811, 3.973, 5.634], [9.593, 8.448, 5.055], [8.008, 1.545, 9.844], [3.021, 6.482, 7.541], [6.18, 9.815, 1.184], [2.889, 2.423, 8.754], [0.25, 2.144, 8.482], [5.588, 5.231, 0.657], [7.132, 7.066, 1.482], [8.698, 9.406, 2.743], [2.795, 6.36, 0.262], [8.667, 9.527, 7.35], [5.966, 7.097, 8.787]], "Si": [[5.915, 6.164, 1.978], [4.242, 0.046, 5.876], [1.559, 2.947, 8.035], [9.049, 9.842, 4.261], [1.938, 9.309, 0.978], [9.297, 4.705, 2.229], [9.253, 8.201, 6.673], [2.282, 3.931, 2.497], [6.5, 1.017, 0.013], [5.388, 4.671, 6.179], [2.431, 7.684, 6.667]], "Ti": [[7.486, 5.978, 9.521]]}}, "structure_relaxed_by_dft": {"cubic_cell_side_angstrom": 9.878, "positions_angstrom": {"Al": [[2.934, 6.803, 1.886], [7.011, 3.69, 3.873]], "Mg": [[5.426, 3.487, 1.6], [4.114, 6.15, 4.342], [1.182, 6.374, 9.03], [0.421, 3.086, 4.846], [8.499, 5.117, 6.494], [2.096, 4.962, 6.422], [6.882, 0.472, 6.622], [9.463, 0.419, 9.005], [6.87, 0.546, 2.91], [3.412, 2.492, 5.2], [5.183, 8.681, 9.725], [6.27, 7.525, 6.899], [0.739, 6.595, 4.24], [1.93, 0.871, 3.49], [4.324, 5.77, 8.969], [8.797, 3.288, 9.416], [9.029, 7.854, 1.513], [3.364, 1.656, 0.596], [4.688, 2.456, 8.141]], "O": [[5.554, 9.028, 5.906], [9.576, 6.232, 2.638], [7.643, 0.558, 4.819], [8.234, 4.494, 1.016], [1.977, 8.224, 2.258], [5.024, 4.319, 7.705], [2.079, 2.938, 3.757], [4.607, 7.019, 2.502], [4.741, 1.53, 6.449], [0.811, 3.998, 1.721], [3.101, 9.156, 6.811], [5.38, 2.217, 0.099], [5.485, 6.231, 5.796], [0.862, 7.741, 7.255], [6.097, 0.266, 8.486], [3.369, 9.363, 0.195], [2.453, 7.09, 5.155], [9.093, 6.762, 9.598], [0.3, 1.089, 4.478], [1.869, 0.915, 1.61], [0.572, 8.974, 0.18], [2.529, 5.476, 3.039], [0.326, 5.055, 5.485], [1.247, 4.538, 8.269], [3.508, 0.545, 4.528], [8.753, 3.806, 3.533], [3.479, 3.375, 1.625], [7.882, 4.656, 8.309], [8.176, 7.033, 6.697], [6.278, 2.401, 3.0], [1.844, 2.896, 6.407], [4.036, 4.317, 5.283], [6.125, 5.071, 3.165], [6.806, 3.974, 5.636], [9.603, 8.45, 5.039], [8.012, 1.531, 9.86], [3.022, 6.488, 7.545], [6.171, 9.831, 1.174], [2.865, 2.38, 8.762], [0.221, 2.158, 8.459], [5.575, 5.241, 0.668], [7.136, 7.07, 1.485], [8.701, 9.413, 2.747], [2.801, 6.34, 0.268], [8.679, 9.528, 7.348], [5.973, 7.091, 8.781]], "Si": [[5.919, 6.169, 1.982], [4.231, 0.059, 5.891], [1.551, 2.948, 8.031], [9.047, 9.849, 4.262], [1.941, 9.293, 0.987], [9.283, 4.696, 2.235], [9.267, 8.208, 6.651], [2.264, 3.931, 2.488], [6.498, 1.017, 0.001], [5.377, 4.675, 6.175], [2.438, 7.693, 6.664]], "Ti": [[7.506, 5.969, 9.531]]}}, "run_times": ["a learned potential's quench at 7 K/ps in LAMMPS, 4 melts to a run, 4 runs (400 atoms): 2,890 to 4,595 s each on 4 vCPUs (AMD EPYC, Intel Xeon).", "a learned potential's quench of 6 small cells in LAMMPS (82 atoms): 297 s on 4 vCPUs (AMD EPYC).", "r²SCAN relaxation, 6 runs (79 to 82 atoms): 27 to 50 s each on 16 vCPUs (AMD EPYC, Intel Xeon).", "r²SCAN single point, 6 runs (79 to 82 atoms): 5 to 22 s each on 16 vCPUs (AMD EPYC, Intel Xeon).", "HSE06 single point, 6 runs (79 to 82 atoms): 16 to 37 s each on 16 vCPUs (AMD EPYC, Intel Xeon)."]}